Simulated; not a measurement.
{"series": "Local modes of N_Si(+1) across hosts", "what_changes": "the host", "about": "These values are gathered from the members' own records, and the series may have further members that aren't given here. A pair of members is compared in the methods that have both. The methods disagree on it if two put it in opposite orders, each by more than any stated margin, and it's otherwise too close to tell if one is within that margin. Signs are counted likewise. A percentage is null where the mean size is within the margin. Agreement between methods doesn't show that they're right.", "quantities": [{"quantity": "the harmonic wavenumber of the highest local vibrational mode of the defect's light atoms and their neighbours, in cm⁻¹", "methods_and_checks": ["Plane-wave PAW DFT in VASP, by finite displacements, in cells of 64 to 224 sites. Each method relaxes the defect itself, on one fixed lattice. A mode counts as local only outside the host's phonon bands, so a defect with none may still vibrate faster than one whose mode lies in a gap between them. Another method's value is for the mode that is highest in r²SCAN, though it may not be that method's own highest. It's r²SCAN's value times their ratio, which may be from a smaller cell or fewer k-points. A small v is a vacancy. For modes of heavier atoms, r²SCAN passed a check against 45 measured lines in semiconductors, with none in an oxide. It found no mode for one. Its harmonic values of the rest were 2.0% off on average and 9% at worst, and its changes between defects in one host were 8% off, with the right sign in 269 of the 270 that were over 3%. HSE06 was about 2% off, and PBEsol and RPBE 3 to 4% too low."], "members": [{"member": "SiGe, ordered as zinc blende (the real alloy is random)", "note": "In r²SCAN it lies 2% above the host's phonon bands. The light atom with the largest share is N (60%), which is nearest to Ge at 2.14 Å and Ge at 2.14 Å.", "r²SCAN": 424.0, "HSE06": 435.0, "PBEsol": 414.0, "RPBE": 418.0}, {"member": "silicon", "note": "In r²SCAN no such mode was found."}, {"member": "β-Si₃N₄", "note": "In r²SCAN it lies in the gap between the host's phonon bands, from 735 to 854 cm⁻¹. It's mostly a motion of the atoms about the light ones.", "r²SCAN": 806.0, "HSE06": 843.0, "PBEsol": 820.0, "RPBE": 811.0}], "agreement": {"margin": 10.0, "all methods": {"on_each_member's_sign": {"agree": 2, "disagree": 0}, "on_each_pair's_order": {"agree": 1, "disagree": 0}}, "HSE06 against r²SCAN": {"on_each_member's_sign": {"agree": 2, "disagree": 0}, "on_each_pair's_order": {"agree": 1, "disagree": 0}, "mean_difference": 24.0, "mean_absolute_difference_as_percent_of_the_mean_size": 3.9, "mean_absolute_difference_in_changes_between_members_as_percent_of_their_mean_size": 6.8}, "PBEsol against r²SCAN": {"on_each_member's_sign": {"agree": 2, "disagree": 0}, "on_each_pair's_order": {"agree": 1, "disagree": 0}, "mean_difference": 2.0, "mean_absolute_difference_as_percent_of_the_mean_size": 2.0, "mean_absolute_difference_in_changes_between_members_as_percent_of_their_mean_size": 6.3}, "RPBE against r²SCAN": {"on_each_member's_sign": {"agree": 2, "disagree": 0}, "on_each_pair's_order": {"agree": 1, "disagree": 0}, "mean_difference": -0.5, "mean_absolute_difference_as_percent_of_the_mean_size": 0.9, "mean_absolute_difference_in_changes_between_members_as_percent_of_their_mean_size": 2.9}}}]}